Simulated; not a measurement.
{"reaction": "NbH3F2 + BH3 → NbH4F + BH2F", "what": "Exchange of ligands in the gas: F on Nb changes places with H on the B of BH3.", "about": "One reaction of two uncharged molecules in the gas. The first is a precursor for atomic layer or chemical vapour deposition, a fragment of one or the product of its earlier exchanges, and the other a co-reactant, etchant, by-product or radical that it may meet. Such reactions run where doses overlap, and are only analogues of those on a surface. The reaction was listed by rule, so the same pair may react faster in another way, and its molecules may never have been made. Each is taken as a monomer, though some, such as BH3 and many of Al's, dimerise. Formulas show which atoms are joined, and no multiple bonds.", "method": {"program": "PySCF 2.15.1, in Gaussian basis sets with density fitting. Elements beyond Kr have scalar-relativistic core potentials, and lighter ones no relativity.", "search": "The learned potential OrbMol-v2 searched each molecule's shapes, conformers and spins. It sought the path from random guesses with the bonds half made, and by drawing the free molecules together, and followed each saddle down on both sides. Isomers of one complex are taken to interconvert freely.", "structures": "The lowest few forms of each molecule and the lowest path's saddles were relaxed in ωB97X-D3(BJ), in def2-TZVP with def2-SVP on C and H. So were that path's intermediates, and the reactants' complex and the deepest one where the potential binds them by over 34 kJ/mol, in one whole spin. That functional also gave the harmonic vibrations (by finite differences), the dipoles, the Mayer bond orders and the Hirshfeld charges, whose free atoms are spherical, spin-restricted Hartree–Fock ones.", "energies": "Single points on those structures in def2-TZVPD, with no counterpoise correction. ωB97M-V is the main method, and each molecule has the spin that is lowest in it. Open shells are unrestricted, and so is a singlet saddle, pair's complex or molecule with a partly filled d shell, where ωB97X-D3(BJ) finds that lower. Those states were tested for stability only in that functional, from which the others start. The d⁰ molecules of Cr, Ru and Os were tested too, unless a doubt says otherwise, but are taken as open shells only where all four functionals prefer that by 8 kJ/mol or more, since exact exchange favours it. Other singlet molecules are restricted and untested. r²SCAN has no exact exchange, and usually puts barriers too low. Spin–orbit coupling is left out, but for the levels of free O, OH and halogen atoms, which are from separate first-order PBE0 runs in our DFT code.", "CCSD(T)": "On restricted Hartree–Fock orbitals with a frozen core, in def2-TZVPP, plus MP2's change on going to def2-QZVPP. It isn't extrapolated to a complete basis. Transition metals' outer s and p shells, and the d shells of Ga to Br and In to I, are correlated in these valence bases with no counterpoise correction, which overbinds their saddles and complexes (by up to 26 kJ/mol, or 39%, in a few tests in MP2).", "thermal_terms": "Ideal gases at 1 bar, of rigid rotors with unscaled harmonic vibrations, each in one conformer. The entropy of modes under about 100 cm⁻¹ is damped by Grimme's formula. All the methods share these terms.", "rates": "Transition-state theory from the free reactants over each saddle, with Eckart's tunnelling. That is in series with their meeting, as hard spheres 5 Å across, and with the products' parting, by detailed balance with such a meeting (or for a single product, with its falling apart at kT/h). They're forward rates, in the limit of high pressure, with any complex in a steady state. An error of 10 kJ/mol changes one eightfold at 300 °C. The shared entropies' error can be tenfold too, and isn't in the spread."}, "known_errors": ["Against measurements on small molecules, ωB97M-V missed three of our five marks. Its reaction enthalpies are off by 7 kJ/mol on average (8%) in 27 cases with no transition metal, which passed, and by 20 (24%) in 14 with one, which missed. Its 16 rates of abstraction are off threefold on average, which passed. Its 12 other rates are off twentyfold, and their changes between like cases by 106%, which missed. The worst are its only two of transition metals: Ti(NMe2)4 with NH3 is ten million times too slow, for no known reason, and Fe(CO)4 with H2, which changes spin, 20,000 times too fast. Its 20 activation energies are off by 7 kJ/mol (42%), which missed. In that order CCSD(T), which lacks that Ti case, is off by 6%, 16%, elevenfold, eightfold and 21%. Four more cases have no calculated rate. Nearly all the rates are of silanes and germanes, and none is of Mo, W, Ru, Rh or Ir, nor of an exchange between centres, a silylation, an addition to an oxo or a transfer of O.", "In 47 random cases with a rate, most of them small, a separate search from other random starts gave one over ten times higher in 1 (2%), by 300,000 times, and over ten times lower in 2.", "DFT refines only the potential's lowest saddle for a stage, unless that fails. "], "molecules": {"NbH3F2": {"spin": "singlet", "reacting_bonds": ["Nb–F 1.85 Å, order 0.96"], "charges_e": ["Nb +0.81"], "dipole_D": 0.91, "symmetry_number": 2}, "BH3": {"spin": "singlet", "reacting_bonds": ["B–H 1.20 Å, order 0.98"], "charges_e": ["B +0.18"], "dipole_D": 0.0, "symmetry_number": 6}, "NbH4F": {"spin": "singlet", "reacting_bonds": ["Nb–H 1.70 Å, order 0.95"], "charges_e": ["Nb +0.75"], "dipole_D": 0.87, "symmetry_number": 1}, "BH2F": {"spin": "singlet", "reacting_bonds": ["B–F 1.32 Å, order 1.21"], "charges_e": ["B +0.26"], "dipole_D": 0.79, "symmetry_number": 2}}, "reaction_enthalpy_at_298_K_kJ_mol": {"ωB97M-V": 79.3, "PW6B95-D3(BJ)": 76.8, "PBE0-D3(BJ)": 79.4, "r²SCAN-D4": 87.9, "CCSD(T)": 84.8, "range": "11.1 kJ/mol, 14% of their mean size", "signs": "agree"}, "of_which_zero_point_kJ_mol": -2.8, "reaction_entropy_at_298_K_J_mol_K": 24.8, "ωB97M-V_reaction_free_energy_at_1_bar_kJ_mol": {"100 °C": 70.1, "200 °C": 67.6, "300 °C": 65.2, "400 °C": 62.8}, "paths": [{"whole_spin": "singlet", "tries": 64, "path": "The lowest found. A lower one may exist.", "stages": [{"no_saddle_in_DFT": "On the potential the free reactants can fall together into the products' complex with no barrier. ωB97X-D3(BJ) single points at 21 places on that approach, from +1 to -87 kJ/mol over those molecules in their lowest spins, rise by 6 kJ/mol, so there may be a barrier of up to about that, but a search from their top found no saddle of this reaction."}], "lowest_complexes_found": [{"what": "the reactants' complex", "enthalpy_over_the_free_reactants_at_298_K_kJ_mol": {"ωB97M-V": -148.1, "PW6B95-D3(BJ)": -169.1, "PBE0-D3(BJ)": -171.7, "r²SCAN-D4": -178.1, "range": "30.0 kJ/mol, 18% of their mean size", "signs": "agree"}, "entropy_at_298_K_J_mol_K": -156.6, "parting": ["Nb–F 1.86 Å, order 0.94", "B–H 2.71 Å, order 0.00"], "forming": ["Nb–H 1.73 Å, order 0.99", "B–F 3.15 Å, order 0.00"], "other_bonds_between_the_two": ["Nb–B 2.21 Å, order 0.68", "Nb–H 2.02 Å, order 0.28", "H–B 1.26 Å, order 0.68", "H–B 1.27 Å, order 0.65"], "charge_on_the_first_reactants_atoms_e": 0.19}]}], "rates": {"no_saddle": "The methods enter only by the reaction's free energy, so their agreement says nothing of the rate's error.", "°C": [100, 200, 300, 400], "log10_rate_constant_cm3_per_molecule_and_s": {"ωB97M-V": [-19.2, -16.8, -15.2, -14.1], "PW6B95-D3(BJ)": [-18.8, -16.5, -15.0, -13.9], "PBE0-D3(BJ)": [-19.2, -16.8, -15.2, -14.1], "r²SCAN-D4": [-20.4, -17.7, -16.0, -14.8], "CCSD(T)": [-19.9, -17.4, -15.7, -14.5], "range": [1.6, 1.2, 1.0, 0.9]}, "ωB97M-V_log10_chance_per_collision": [-10.0, -7.6, -6.1, -5.0], "ωB97M-V_limited_at_300_°C_by": "the products' parting, so this is only a ceiling, and the need to line up can make the real rate far lower"}, "doubts": ["Some of these results are doubtful; see the notes after them."], "notes_on_the_results": {"doubts": ["A stage of the singlet path has no saddle in DFT, and its rate takes that stage to be no bottleneck.", "At 100 °C and 1 bar a complex's free energy in ωB97M-V is 90 kJ/mol under both the free reactants' and the products'. So once collisions have cooled it the pair can be held there, and the products may come far more slowly than this rate, which counts only free reactants."]}, "run_times": ["search over shapes, conformers and spins, with the learned potential OrbMol-v2, 4 runs (4 to 6 atoms): 12 to 22 s each on 4 vCPUs (AMD EPYC, Intel Xeon).", "ωB97X-D3(BJ) relaxations and vibrations, and single points in four functionals, in PySCF, 4 runs (4 to 6 atoms): 14 to 86 s each on 4 vCPUs (AMD EPYC).", "search for forms with the ligands in other places, with the learned potential OrbMol-v2, 2 runs (6 atoms): 23 to 24 s each on 4 vCPUs (AMD EPYC).", "ωB97X-D3(BJ) relaxations and vibrations, and single points in four functionals, in PySCF, 2 runs (6 atoms): 70 to 108 s each on 8 vCPUs (AMD EPYC).", "search for a reaction's path, with the learned potential OrbMol-v2 (10 atoms): 109 s on 16 vCPUs (Intel Xeon).", "ωB97X-D3(BJ) single points along a path, and a saddle search from its top, in PySCF (10 atoms): 323 s on 8 vCPUs (AMD EPYC).", "ωB97X-D3(BJ) relaxation of a complex, its vibrations, and single points in four functionals, in PySCF (10 atoms): 202 s on 8 vCPUs (AMD EPYC).", "CCSD(T) in a triple-zeta basis, and MP2 in that and a quadruple-zeta one, in PySCF, 4 runs (4 to 6 atoms): 5 to 142 s each on 4 vCPUs (AMD EPYC, Intel Xeon)."]}